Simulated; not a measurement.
{"series": "Adsorption of the hydrogen halides on Si(100)-(2×1), with one NH₂ and one H on each dimer, and every NH₂ on the same side of the row", "what_changes": "the halogen", "about": "These values are gathered from the members' own records, and the series may have further members that aren't given here. A pair of members is compared in the methods that have both. The methods disagree on it if two put it in opposite orders, each by more than any stated margin, and it's otherwise too close to tell if one is within that margin. Signs are counted likewise. A percentage is null where the mean size is within the margin. Agreement between methods doesn't show that they're right.", "quantities": [{"quantity": "adsorption energy, in eV", "methods_and_checks": ["Plane-wave PAW DFT, with one adsorbate in a periodic slab's cell. A learned potential proposed the poses, r²SCAN+rVV10 relaxed the best, and the other functionals took its lowest structure, which they relaxed again on metals and left as it was elsewhere, so another form may be lower in them. Each value is for the lowest structure found in which the adsorbate stays whole, counted from the clean slab and the free adsorbate, and is negative for binding. A member that reacted in every start, or in effect in its lowest structure, is missing. Reactions weren't searched for and no barrier was calculated, so a member with no remark on a lower product may be only metastable too. Members can also differ in their cell, as each one's coverage shows, and unlike surfaces in their slab's thickness and in how fully they're ended."], "members": [{"member": "HF", "note": "0.8 per nm²; hydrogen-bonded; its class is unchecked against measurements", "r²SCAN+rVV10": -0.79, "rev-vdW-DF2": -0.76, "RPBE-D3": -0.7, "HSE06-D3": -0.74, "ωB97M-V": -0.69}, {"member": "HCl", "note": "0.8 per nm²; no bond to the surface; the search also met a lower product of a reaction, at -0.91 eV in r²SCAN+rVV10; its class is unchecked against measurements", "r²SCAN+rVV10": -0.25, "rev-vdW-DF2": -0.24, "RPBE-D3": -0.23, "HSE06-D3": -0.28, "ωB97M-V": -0.22}, {"member": "HBr", "note": "0.8 per nm²; no bond to the surface; the search also met a lower product of a reaction, at -1.07 eV in r²SCAN+rVV10; its class is unchecked against measurements", "r²SCAN+rVV10": -0.27, "rev-vdW-DF2": -0.26, "RPBE-D3": -0.27, "HSE06-D3": -0.32, "ωB97M-V": -0.23}], "agreement": {"margin": 0.05, "all methods": {"on_each_member's_sign": {"agree": 3, "disagree": 0}, "on_each_pair's_order": {"agree": 2, "disagree": 0, "too_close_to_tell": 1}}, "rev-vdW-DF2 against r²SCAN+rVV10": {"on_each_member's_sign": {"agree": 3, "disagree": 0}, "on_each_pair's_order": {"agree": 2, "disagree": 0, "too_close_to_tell": 1}, "mean_difference": 0.0167, "mean_absolute_difference_as_percent_of_the_mean_size": 3.8, "mean_absolute_difference_in_changes_between_members_as_percent_of_their_mean_size": 3.7}, "RPBE-D3 against r²SCAN+rVV10": {"on_each_member's_sign": {"agree": 3, "disagree": 0}, "on_each_pair's_order": {"agree": 2, "disagree": 0, "too_close_to_tell": 1}, "mean_difference": 0.0367, "mean_absolute_difference_as_percent_of_the_mean_size": 8.4, "mean_absolute_difference_in_changes_between_members_as_percent_of_their_mean_size": 16.7}, "HSE06-D3 against r²SCAN+rVV10": {"on_each_member's_sign": {"agree": 3, "disagree": 0}, "on_each_pair's_order": {"agree": 2, "disagree": 0, "too_close_to_tell": 1}, "mean_difference": -0.01, "mean_absolute_difference_as_percent_of_the_mean_size": 9.9, "mean_absolute_difference_in_changes_between_members_as_percent_of_their_mean_size": 18.5}, "ωB97M-V against r²SCAN+rVV10": {"on_each_member's_sign": {"agree": 3, "disagree": 0}, "on_each_pair's_order": {"agree": 2, "disagree": 0, "too_close_to_tell": 1}, "mean_difference": 0.0567, "mean_absolute_difference_as_percent_of_the_mean_size": 13.0, "mean_absolute_difference_in_changes_between_members_as_percent_of_their_mean_size": 13.0}}}]}